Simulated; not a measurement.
{"formula": "LaIr2GaSn", "space_group": "P4/nmm", "property": "Bader charges", "method": {"name": "r²SCAN, with Bader's analysis of the density", "program": "our DFT code", "known_error": "In our tests on over 100 crystals, our DFT code's and VASP's mean charges of an element differed by 0.01 e in the median, and by about 0.3 e at most, in perchlorates, where our DFT code's match a calculation with all the electrons."}, "notes": ["Sites are numbered by element in the order of the structure's list, and are given only where an element's atoms differ by 0.05 e or more.", "A Bader charge is not an oxidation state: in a salt it's usually smaller, and in an alloy it also counts how the atoms share the space.", "Our own script averages the atoms' charges, and gives any maximum of the density on a bond between two like atoms of a non-metal or metalloid to those atoms.", "Electrons between the atoms, as in an electride, count as an atom's unless the density has a maximum there.", "The values leave out spin–orbit coupling."], "structure": {"origin_choice": 2, "cell": {"a": 4.377, "c": 10.701}, "sites": [["La", "2c", 0.25, 0.25, 0.2597], ["Ir", "2a", 0.75, 0.25, 0], ["Ir", "2c", 0.25, 0.25, 0.6187], ["Ga", "2b", 0.75, 0.25, 0.5], ["Sn", "2c", 0.25, 0.25, 0.8647]], "relaxed_in": "r²SCAN", "starting_structure": "a guess, made by putting other elements into a known structure and scaling its cell"}, "values": {"mean_charges_e": {"La": 1.65, "Ir": -1.27, "Ga": 0.41, "Sn": 0.47}, "charges_of_unlike_sites_e": {"Ir1": -1.02, "Ir2": -1.52}, "mean_basin_volumes_Å3": {"La": 21.4, "Ir": 24.3, "Ga": 14.2, "Sn": 18.4}}, "ground_state": {"method": "r²SCAN", "program": "our DFT code", "energy_above_hull_meV_per_atom": 44, "magnetic_order": "none"}, "run_times": {"this_property": ["Our DFT code, r²SCAN single point with Bader charges (10 atoms, 432 k-points): 34 s on 4 vCPUs (AMD EPYC)."]}}